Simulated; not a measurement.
{"series": "Selective deposition: Hf(NEtMe)₄ [tetrakis(ethylmethylamido)hafnium] on a layer of each inhibitor on bare Ru(0001)", "what_changes": "the inhibitor", "about": "These values are gathered from the members' own records, and the series may have further members that aren't given here. A pair of members is compared in the methods that have both. The methods disagree on it if two put it in opposite orders, each by more than any stated margin, and it's otherwise too close to tell if one is within that margin. Signs are counted likewise. A percentage is null where the mean size is within the margin. Agreement between methods doesn't show that they're right.", "quantities": [{"quantity": "the whole precursor's adsorption energy on the full layer, in eV", "methods_and_checks": ["Plane-wave PAW DFT on slabs in the DFT code. Learned potentials proposed the structures, r²SCAN+rVV10 converged them, and any other method is a single point on those. Energies have no zero-point terms. Each member has the fastest of its searched reactions, by transition-state theory at 250 °C and 10 Pa, so the sort can change along the series. A product can fall back until its by-product leaves, or until a further step uses it up, which is assumed to take a second. An H atom that splits off an arriving molecule on a metal is assumed not to return. The layer is one packing in a small periodic cell, on an ideal slab, and a missing molecule repeats in every cell. A real layer has a range of gaps, and boundaries and dirt, and can spread aside to make room. A co-reactant can also change it, as by hydrolysing a silane's remaining ligands. So these numbers don't say whether a real film grows. No barrier in a layer has been checked against a measurement. Forty cases on layers were searched again, from another seed and with twice the effort. In r²SCAN+rVV10, 76 bound states moved by 0.06 eV on average (5% of the binding), and three were lower by 0.2 to 0.9 eV. 126 reactions' tops moved by 0.15 eV (13% of their mean distance from the gas's level): 12 were lower by 0.2 to 1.3 eV, and 14 higher by 0.2 to 1.0. So the fastest rate at 250 °C moved over a hundredfold on 17 of 75 faces. Both searches share their potentials and their rules for sites, and can miss the same path. These are calculated steps on ideal slabs, and no forecast of whether or where a film grows, even where the methods agree. A rule that we built on such steps called 22 of 50 published cases of selective deposition rightly (44%), where always saying “no selectivity” gets 25."], "members": [{"member": "AcOH [acetic acid]", "r²SCAN+rVV10": -0.72, "rev-vdW-DF2": -0.58, "optB88-vdW": -0.92}, {"member": "BuSH [butanethiol]", "r²SCAN+rVV10": -0.68, "rev-vdW-DF2": -0.58, "optB88-vdW": -0.91}, {"member": "EtOH [ethanol]", "r²SCAN+rVV10": -0.71, "rev-vdW-DF2": -0.6, "optB88-vdW": -0.94}, {"member": "Hacac [acetylacetone (enol)]", "r²SCAN+rVV10": -1.15, "rev-vdW-DF2": -0.99, "optB88-vdW": -1.42}, {"member": "Si(nPr)(OMe)₃ [trimethoxy(propyl)silane]", "r²SCAN+rVV10": -0.91, "rev-vdW-DF2": -0.76, "optB88-vdW": -1.15}, {"member": "SiMe₂(NMe₂)₂ [bis(dimethylamino)dimethylsilane]", "r²SCAN+rVV10": -0.83, "rev-vdW-DF2": -0.68, "optB88-vdW": -1.06}, {"member": "SiMe₃(NMe₂) [(dimethylamino)trimethylsilane]", "r²SCAN+rVV10": -0.71, "rev-vdW-DF2": -0.61, "optB88-vdW": -0.88}, {"member": "aniline", "r²SCAN+rVV10": -1.2, "rev-vdW-DF2": -1.01, "optB88-vdW": -1.37}, {"member": "butanal", "r²SCAN+rVV10": -0.84, "rev-vdW-DF2": -0.68, "optB88-vdW": -1.04}, {"member": "hexyne [3-hexyne]", "r²SCAN+rVV10": -0.85, "rev-vdW-DF2": -0.7, "optB88-vdW": -1.06}, {"member": "pyridine", "r²SCAN+rVV10": -0.76, "rev-vdW-DF2": -0.64, "optB88-vdW": -0.95}]}, {"quantity": "the energy of the fastest reaction's top on the full layer, from the reactants, in eV", "methods_and_checks": ["Plane-wave PAW DFT on slabs in the DFT code. Learned potentials proposed the structures, r²SCAN+rVV10 converged them, and any other method is a single point on those. Energies have no zero-point terms. Each member has the fastest of its searched reactions, by transition-state theory at 250 °C and 10 Pa, so the sort can change along the series. A product can fall back until its by-product leaves, or until a further step uses it up, which is assumed to take a second. An H atom that splits off an arriving molecule on a metal is assumed not to return. The layer is one packing in a small periodic cell, on an ideal slab, and a missing molecule repeats in every cell. A real layer has a range of gaps, and boundaries and dirt, and can spread aside to make room. A co-reactant can also change it, as by hydrolysing a silane's remaining ligands. So these numbers don't say whether a real film grows. No barrier in a layer has been checked against a measurement. Forty cases on layers were searched again, from another seed and with twice the effort. In r²SCAN+rVV10, 76 bound states moved by 0.06 eV on average (5% of the binding), and three were lower by 0.2 to 0.9 eV. 126 reactions' tops moved by 0.15 eV (13% of their mean distance from the gas's level): 12 were lower by 0.2 to 1.3 eV, and 14 higher by 0.2 to 1.0. So the fastest rate at 250 °C moved over a hundredfold on 17 of 75 faces. Both searches share their potentials and their rules for sites, and can miss the same path. These are calculated steps on ideal slabs, and no forecast of whether or where a film grows, even where the methods agree. A rule that we built on such steps called 22 of 50 published cases of selective deposition rightly (44%), where always saying “no selectivity” gets 25."], "members": [{"member": "AcOH [acetic acid]", "note": "Hf(NEtMe)₄ → C₁₂H₃₁HfN₄* + H*, by C–H scission. Its top is a constrained structure, and no saddle. Somewhere on its path inhibitors have moved across the face, with no barrier calculated for that.", "r²SCAN+rVV10": 2.96, "rev-vdW-DF2": 3.35, "optB88-vdW": 3.15}, {"member": "BuSH [butanethiol]", "note": "Hf(NEtMe)₄ → C₁₂H₃₁HfN₄* + H*, by C–H scission. Its top is a constrained structure, and no saddle.", "r²SCAN+rVV10": 5.18, "rev-vdW-DF2": 5.62, "optB88-vdW": 5.15}, {"member": "EtOH [ethanol]", "note": "Hf(NEtMe)₄ → C₁₂H₃₁HfN₄* + H*, by C–H scission. Its product has a HfC₁₂H₃₁N₄ with no bond to the face or the layer. Whether that would stay wasn't calculated. Somewhere on its path inhibitors have moved across the face, with no barrier calculated for that.", "r²SCAN+rVV10": 1.08, "rev-vdW-DF2": 1.31, "optB88-vdW": 0.9}, {"member": "Hacac [acetylacetone (enol)]", "note": "[C₅H₆O₂]H* + Hf(NEtMe)₄ → [C₅H₆O₂]Hf(NEtMe)₃* + HNEtMe, where the inhibitor's group is in square brackets.", "r²SCAN+rVV10": -0.42, "rev-vdW-DF2": -0.32, "optB88-vdW": -0.71}, {"member": "Si(nPr)(OMe)₃ [trimethoxy(propyl)silane]", "note": "Hf(NEtMe)₄ → C₁₂H₃₁HfN₄* + H*, by C–H scission. Somewhere on its path inhibitors have moved across the face, with no barrier calculated for that.", "r²SCAN+rVV10": 0.21, "rev-vdW-DF2": 0.53, "optB88-vdW": 0.23}, {"member": "SiMe₂(NMe₂)₂ [bis(dimethylamino)dimethylsilane]", "note": "Hf(NEtMe)₄ → C₁₂H₃₁HfN₄* + H*, by C–H scission. Somewhere on its path inhibitors have moved across the face, with no barrier calculated for that.", "r²SCAN+rVV10": 0.42, "rev-vdW-DF2": 0.69, "optB88-vdW": 0.35}, {"member": "SiMe₃(NMe₂) [(dimethylamino)trimethylsilane]", "note": "Hf(NEtMe)₄ → C₁₂H₃₁HfN₄* + H*, by C–H scission. Somewhere on its path inhibitors have moved across the face, with no barrier calculated for that.", "r²SCAN+rVV10": -0.01, "rev-vdW-DF2": 0.27, "optB88-vdW": -0.1}, {"member": "aniline", "note": "[C₆H₅N]H* + Hf(NEtMe)₄ → [C₆H₅N]Hf(NEtMe)₃* + HNEtMe, where the inhibitor's group is in square brackets.", "r²SCAN+rVV10": -0.59, "rev-vdW-DF2": -0.33, "optB88-vdW": -0.64}, {"member": "butanal", "note": "Hf(NEtMe)₄ → C₁₂H₃₁HfN₄* + H*, by C–H scission. Somewhere on its path inhibitors have moved across the face, with no barrier calculated for that.", "r²SCAN+rVV10": 0.44, "rev-vdW-DF2": 0.69, "optB88-vdW": 0.35}, {"member": "hexyne [3-hexyne]", "note": "Hf(NEtMe)₄ → C₁₂H₃₁HfN₄* + H*, by C–H scission.", "r²SCAN+rVV10": 1.15, "rev-vdW-DF2": 1.48, "optB88-vdW": 1.14}, {"member": "pyridine", "note": "Hf(NEtMe)₄ → C₁₂H₃₁HfN₄* + H*, by C–H scission. Its top is a constrained structure, and no saddle.", "r²SCAN+rVV10": 2.91, "rev-vdW-DF2": 3.12, "optB88-vdW": 2.88}]}, {"quantity": "the whole precursor's adsorption energy on the layer with one molecule missing, in eV", "methods_and_checks": ["Plane-wave PAW DFT on slabs in the DFT code. Learned potentials proposed the structures, r²SCAN+rVV10 converged them, and any other method is a single point on those. Energies have no zero-point terms. Each member has the fastest of its searched reactions, by transition-state theory at 250 °C and 10 Pa, so the sort can change along the series. A product can fall back until its by-product leaves, or until a further step uses it up, which is assumed to take a second. An H atom that splits off an arriving molecule on a metal is assumed not to return. The layer is one packing in a small periodic cell, on an ideal slab, and a missing molecule repeats in every cell. A real layer has a range of gaps, and boundaries and dirt, and can spread aside to make room. A co-reactant can also change it, as by hydrolysing a silane's remaining ligands. So these numbers don't say whether a real film grows. No barrier in a layer has been checked against a measurement. Forty cases on layers were searched again, from another seed and with twice the effort. In r²SCAN+rVV10, 76 bound states moved by 0.06 eV on average (5% of the binding), and three were lower by 0.2 to 0.9 eV. 126 reactions' tops moved by 0.15 eV (13% of their mean distance from the gas's level): 12 were lower by 0.2 to 1.3 eV, and 14 higher by 0.2 to 1.0. So the fastest rate at 250 °C moved over a hundredfold on 17 of 75 faces. Both searches share their potentials and their rules for sites, and can miss the same path. These are calculated steps on ideal slabs, and no forecast of whether or where a film grows, even where the methods agree. A rule that we built on such steps called 22 of 50 published cases of selective deposition rightly (44%), where always saying “no selectivity” gets 25."], "members": [{"member": "AcOH [acetic acid]", "r²SCAN+rVV10": -0.74, "rev-vdW-DF2": -0.6, "optB88-vdW": -0.94}, {"member": "BuSH [butanethiol]", "r²SCAN+rVV10": -0.74, "rev-vdW-DF2": -0.63, "optB88-vdW": -1.01}, {"member": "EtOH [ethanol]", "r²SCAN+rVV10": -0.79, "rev-vdW-DF2": -0.65, "optB88-vdW": -0.98}, {"member": "Hacac [acetylacetone (enol)]", "r²SCAN+rVV10": -1.39, "rev-vdW-DF2": -1.12, "optB88-vdW": -1.46}, {"member": "Si(nPr)(OMe)₃ [trimethoxy(propyl)silane]", "r²SCAN+rVV10": -2.3, "rev-vdW-DF2": -1.56, "optB88-vdW": -1.8}, {"member": "SiMe₂(NMe₂)₂ [bis(dimethylamino)dimethylsilane]", "r²SCAN+rVV10": -1.43, "rev-vdW-DF2": -1.18, "optB88-vdW": -1.58}, {"member": "SiMe₃(NMe₂) [(dimethylamino)trimethylsilane]", "r²SCAN+rVV10": -2.83, "rev-vdW-DF2": -2.13, "optB88-vdW": -2.33}, {"member": "aniline", "r²SCAN+rVV10": -3.12, "rev-vdW-DF2": -2.33, "optB88-vdW": -2.41}, {"member": "butanal", "r²SCAN+rVV10": -1.21, "rev-vdW-DF2": -0.97, "optB88-vdW": -1.36}, {"member": "hexyne [3-hexyne]", "r²SCAN+rVV10": -0.76, "rev-vdW-DF2": -0.62, "optB88-vdW": -0.93}, {"member": "pyridine", "r²SCAN+rVV10": -0.66, "rev-vdW-DF2": -0.53, "optB88-vdW": -0.82}]}, {"quantity": "the energy of the fastest reaction's top on the layer with one molecule missing, from the reactants, in eV", "methods_and_checks": ["Plane-wave PAW DFT on slabs in the DFT code. Learned potentials proposed the structures, r²SCAN+rVV10 converged them, and any other method is a single point on those. Energies have no zero-point terms. Each member has the fastest of its searched reactions, by transition-state theory at 250 °C and 10 Pa, so the sort can change along the series. A product can fall back until its by-product leaves, or until a further step uses it up, which is assumed to take a second. An H atom that splits off an arriving molecule on a metal is assumed not to return. The layer is one packing in a small periodic cell, on an ideal slab, and a missing molecule repeats in every cell. A real layer has a range of gaps, and boundaries and dirt, and can spread aside to make room. A co-reactant can also change it, as by hydrolysing a silane's remaining ligands. So these numbers don't say whether a real film grows. No barrier in a layer has been checked against a measurement. Forty cases on layers were searched again, from another seed and with twice the effort. In r²SCAN+rVV10, 76 bound states moved by 0.06 eV on average (5% of the binding), and three were lower by 0.2 to 0.9 eV. 126 reactions' tops moved by 0.15 eV (13% of their mean distance from the gas's level): 12 were lower by 0.2 to 1.3 eV, and 14 higher by 0.2 to 1.0. So the fastest rate at 250 °C moved over a hundredfold on 17 of 75 faces. Both searches share their potentials and their rules for sites, and can miss the same path. These are calculated steps on ideal slabs, and no forecast of whether or where a film grows, even where the methods agree. A rule that we built on such steps called 22 of 50 published cases of selective deposition rightly (44%), where always saying “no selectivity” gets 25."], "members": [{"member": "AcOH [acetic acid]", "note": "Hf(NEtMe)₄ → C₁₂H₃₁HfN₄* + H*, by C–H scission.", "r²SCAN+rVV10": 0.33, "rev-vdW-DF2": 0.7, "optB88-vdW": 0.41}, {"member": "BuSH [butanethiol]", "note": "Hf(NEtMe)₄ → C₁₂H₃₁HfN₄* + H*, by C–H scission.", "r²SCAN+rVV10": 1.12, "rev-vdW-DF2": 1.54, "optB88-vdW": 1.11}, {"member": "EtOH [ethanol]", "note": "Hf(NEtMe)₄ → C₁₂H₃₁HfN₄* + H*, by C–H scission.", "r²SCAN+rVV10": 0.17, "rev-vdW-DF2": 0.42, "optB88-vdW": 0.04}, {"member": "Hacac [acetylacetone (enol)]", "note": "[C₅H₆O₂]H* + Hf(NEtMe)₄ → [C₅H₆O₂]Hf(NEtMe)₃* + HNEtMe, where the inhibitor's group is in square brackets.", "r²SCAN+rVV10": -1.05, "rev-vdW-DF2": -0.85, "optB88-vdW": -1.23}, {"member": "Si(nPr)(OMe)₃ [trimethoxy(propyl)silane]", "note": "Hf(NEtMe)₄ → C₁₂H₃₁HfN₄* + H*, by C–H scission.", "rev-vdW-DF2": -0.6, "optB88-vdW": -0.69}, {"member": "SiMe₂(NMe₂)₂ [bis(dimethylamino)dimethylsilane]", "note": "Hf(NEtMe)₄ → C₁₂H₃₁HfN₄* + H*, by C–H scission.", "r²SCAN+rVV10": -0.57, "rev-vdW-DF2": -0.32, "optB88-vdW": -0.62}, {"member": "SiMe₃(NMe₂) [(dimethylamino)trimethylsilane]", "note": "Hf(NEtMe)₄ → C₁₂H₃₁HfN₄* + H*, by C–H scission. Somewhere on its path inhibitors have moved across the face, with no barrier calculated for that.", "r²SCAN+rVV10": -2.38, "rev-vdW-DF2": -1.7, "optB88-vdW": -1.82}, {"member": "aniline", "note": "Hf(NEtMe)₄ → C₁₂H₃₁HfN₄* + H*, by C–H scission.", "r²SCAN+rVV10": -2.57, "rev-vdW-DF2": -1.8, "optB88-vdW": -1.78}, {"member": "butanal", "note": "Hf(NEtMe)₄ → C₁₂H₃₁HfN₄* + H*, by C–H scission. Somewhere on its path inhibitors have moved across the face, with no barrier calculated for that.", "r²SCAN+rVV10": -0.27, "rev-vdW-DF2": -0.01, "optB88-vdW": -0.54}, {"member": "hexyne [3-hexyne]", "note": "Hf(NEtMe)₄ → C₁₂H₃₁HfN₄* + H*, by C–H scission. Its product has a HfC₁₂H₃₁N₄ with no bond to the face or the layer. Whether that would stay wasn't calculated.", "r²SCAN+rVV10": 0.23, "rev-vdW-DF2": 0.41, "optB88-vdW": 0.1}, {"member": "pyridine", "note": "Hf(NEtMe)₄ → C₁₂H₃₁HfN₄* + H*, by C–H scission. Somewhere on its path inhibitors have moved across the face, with no barrier calculated for that.", "r²SCAN+rVV10": 0.51, "rev-vdW-DF2": 0.86, "optB88-vdW": 0.67}]}]}